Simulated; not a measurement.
{"title": "La dissolved in V₂AlC", "series": ["Guests in V₂AlC, on the Al site", "Guests in V₂AlC, on the V site", "La in conducting carbides, on a metal's site"], "method": "Plane-wave PAW DFT in our DFT code, in a neutral periodic cell of the ideal crystal, of fixed size, at 0 K, with no zero-point energy or spin–orbit coupling. The learned potential PET-OMat-S 1.0 proposed starting structures, and gives none of the values. r²SCAN relaxed them with quicker settings: a 2×2×2 k-mesh, a smearing of 0.2 eV, coarser grids, larger cores for a host's late metals, and plane waves that fade out around 390 eV. r²SCAN's energies are single points at those structures, on a 6×6×5 mesh (interpolated from a coarser one) with that cutoff at 390 eV and a search for lower electronic and magnetic states, and are extrapolated from a smearing of 0.1 eV to none. PBEsol, RPBE and optB86b-vdW gave single points on the coarse mesh, with spin only where r²SCAN has moments and with those structures stretched to each one's own lattice, and take r²SCAN's correction for the mesh.", "definitions": "A solution energy is that of putting one guest atom in the crystal, and is positive where that costs energy. The guest comes from double hexagonal close-packed La. A removed host atom joins its own pure element (body-centred cubic V; face-centred cubic Al; diamond), so energies for different sites aren't for one equilibrium. A relaxation volume is by how much the defect would swell the crystal at a fixed shape (which the bulk modulus also assumes), from the cell's pressure. The strain energy is roughly what that swelling would take off the solution energy, and hasn't been taken off.", "known_errors": "These solution energies haven't been checked against measurements. In tests, a final mesh 1.6 times as dense moved 9 solution energies by 0.03 eV on average (0.9% of their size, and 0.06 eV at most). Cells of twice the size moved 15 solution energies by 0.05 eV on average (1.4% of their size, and 0.19 eV at most). VASP in our DFT code's place moved 9 solution energies by 0.01 eV on average (0.3% of their size, and 0.03 eV at most).", "doubts": ["Some of these results are doubtful; see the notes after them."], "host": {"name": "V₂AlC", "structure": "layered MAX phase", "space_group": "P6_3/mmc (194)", "r²SCAN lattice constants, Å": [2.886, 2.886, 13.119], "r²SCAN bulk modulus, GPa": 185, "supercell": "128 sites, at least 11.54 Å from their images", "formation energy, eV per atom": {"r²SCAN": -0.62, "PBEsol": -0.58, "RPBE": -0.56, "optB86b-vdW": -0.57}}, "sites": {"on the V site": {"solution energy, eV": {"against pure V": {"r²SCAN": 5.26, "PBEsol": 5.02, "RPBE": 4.73, "optB86b-vdW": 4.79}}, "agreement": "r²SCAN, PBEsol, RPBE and optB86b-vdW put it from 4.73 to 5.26 eV, a spread of 10% of r²SCAN's value.", "in r²SCAN": {"guest's nearest atoms' distances, Å": {"C": [2.45, 2.45, 2.45], "Al": [2.8, 2.8, 2.8], "V": [3.02, 3.02, 3.02, 3.02, 3.02, 3.02]}, "guest's moment, μB": 0.06, "relaxation volume, Å³": 23.0, "those distances in the perfect crystal, Å": {"C": [2.01, 2.01, 2.01]}, "guest's distance from the site, Å": 0.56, "largest move of a host atom, Å": 0.54, "strain energy of the fixed cell, eV": 0.2, "atoms around the guest (x y z from it, Å)": "C 1.51 0.87 -1.72; C 0.00 -1.75 -1.71; C -1.51 0.87 -1.71; Al -1.89 -1.09 1.76; Al 1.89 -1.10 1.75; Al 0.00 2.19 1.75; V 1.49 2.56 -0.59; V 2.96 0.01 -0.59; V -1.49 2.56 -0.59; V 1.47 -2.57 -0.59; V -1.47 -2.57 -0.59; V -2.96 0.01 -0.59; V 1.43 -0.83 -2.79; V 0.00 1.65 -2.79; V -1.44 -0.83 -2.78"}}, "on the Al site": {"solution energy, eV": {"against pure Al": {"r²SCAN": 3.78, "PBEsol": 3.36, "RPBE": 3.4, "optB86b-vdW": 3.32}}, "agreement": "r²SCAN, PBEsol, RPBE and optB86b-vdW put it from 3.32 to 3.78 eV, a spread of 12% of r²SCAN's value.", "in r²SCAN": {"guest's nearest atoms' distances, Å": {"V": [2.8, 2.8, 2.8, 2.8, 2.82, 2.82], "Al": [3.0, 3.0, 3.01, 3.01, 3.01, 3.01]}, "guest's moment, μB": 0.0, "relaxation volume, Å³": 15.8, "those distances in the perfect crystal, Å": {"V": [2.72, 2.72, 2.72, 2.72, 2.72, 2.72], "Al": [2.89, 2.89, 2.89, 2.89, 2.89, 2.89]}, "guest's distance from the site, Å": 0.01, "largest move of a host atom, Å": 0.14, "strain energy of the fixed cell, eV": 0.1, "atoms around the guest (x y z from it, Å)": "V 0.01 -1.71 -2.21; V 0.01 -1.71 2.21; V -1.48 0.87 -2.21; V -1.48 0.87 2.21; V 1.50 0.87 2.22; V 1.51 0.87 -2.22; Al -1.44 -2.63 0.00; Al -3.00 0.07 0.00; Al 1.46 -2.63 0.00; Al -1.54 2.58 0.00; Al 3.01 0.07 0.00; Al 1.56 2.58 0.00"}}}, "notes_on_the_results": {"doubts": ["In r²SCAN the guest and a vacancy on the Al sites still attract by 0.23 eV when 5.0 Å apart. If that comes from the cell's size, that site's solution, binding and activation energies are off by up to as much."]}, "run_times": ["r²SCAN relaxation of the perfect supercell, in our DFT code (128 atoms): 65 s on 16 vCPUs (AMD EPYC).", "r²SCAN single points at the full cutoff, on the fine mesh with a search for lower electronic states, and on the coarse mesh, in our DFT code (128 atoms): 1,558 s on 16 vCPUs (AMD EPYC).", "single points in PBEsol, RPBE, optB86b-vdW, in our DFT code (128 atoms): 207 s on 8 vCPUs (AMD EPYC).", "relaxations of a reference crystal or molecule in each functional, in our DFT code, 10 runs (1 to 8 atoms): 4 to 51 s each on 8 vCPUs (AMD EPYC, Intel Xeon).", "a search for single sites' forms with the learned potential PET-OMat-S 1.0, which only proposes structures, 2 runs (128 atoms): 61 to 63 s each on 4 vCPUs (Intel Xeon).", "r²SCAN relaxations of one site, in our DFT code, 2 runs (128 atoms): 163 to 217 s each on 8 vCPUs (AMD EPYC 9755).", "r²SCAN single points at the full cutoff, on the fine mesh with a search for lower electronic states, and on the coarse mesh, in our DFT code, 2 runs (128 atoms): 63 to 67 s each on one H100.", "single points in PBEsol, RPBE, optB86b-vdW, in our DFT code, 2 runs (128 atoms): 11 to 25 s each on one H100."]}